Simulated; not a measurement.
{"formula": "Cs2Be3S4", "space_group": "Ibam", "property": "orbital make-up of the electronic states", "method": {"name": "r²SCAN, with Löwdin's projections of the states", "program": "our DFT code", "known_error": "In our tests on 61 crystals, our DFT code and VASP agreed within 0.05 eV on a centre and 1 point on a share nine times in ten, but another choice of orbitals often changes a share by 10 to 60% of itself, and typically moves a centre by 0.1 eV, or by 0.3 for an early metal's d and 0.7 for a metal's p."}, "notes": ["Our DFT code projects the states on free atoms' orbitals, made orthogonal by Löwdin's method, and our own script averages over energy, so counts and shares are approximate.", "A shell's centre is the mean energy of the middle 80% of its filled states, over all its element's atoms, and its marks are the means around their 10% and 90% points. Its count includes its share of the bonds, so a formally empty shell has one too.", "Energies are from the valence-band top, and states are counted down to −17 eV. A shell may have gaps between its marks, so its centre is a mean and needn't be a level. Weight in a distant band can pull a mark far out, and the centre too.", "The shares of the highest filled and the lowest empty state are means over any states that are degenerate with them. Those within 0.3 eV can differ, since a flatter band nearby can outweigh that state.", "The empty d shell of Cs isn't projected on, so the other atoms' shares take in part of that weight.", "These states are calculated without spin–orbit coupling, which would split Cs 5p.", "The remaining notes are on the crystal's structure and ground state.", "The gap in r²SCAN is typically 20 to 30% too narrow, by our tests."], "caution": "Some of these results are doubtful; see the notes after them.", "values": {"filled_shells": {"Cs 5p": {"electrons_per_atom": 5.9, "centre_eV": -7.9, "lower_mark_eV": -8.7, "upper_mark_eV": -7.0}, "S 3p": {"electrons_per_atom": 4.8, "centre_eV": -1.79, "lower_mark_eV": -3.9, "upper_mark_eV": -0.3}}, "shares_within_0.3_eV_of_the_valence_band_top_percent": {"S 3p": 93, "the rest": 7}, "shares_within_0.3_eV_of_the_conduction_band_bottom_percent": {"S 3p": 5, "the rest": 95}, "shares_of_the_highest_filled_state_percent": {"S 3p": 94, "the rest": 6}, "shares_of_the_lowest_empty_state_percent": {"S 3p": 5, "the rest": 95}}, "structure": {"cell": {"a": 5.35, "b": 10.548, "c": 13.86}, "sites": [["Cs", "8j", 0.2376, 0.3776, 0], ["Be", "4a", 0, 0, 0.25], ["Be", "8g", 0, 0.2645, 0.25], ["S", "16k", 0.2236, 0.1332, 0.1689]], "relaxed_in": "r²SCAN", "starting_structure": "a guess, made by putting other elements into another crystal's structure, and relaxing or resizing it with learned potentials"}, "ground_state": {"method": "r²SCAN", "program": "our DFT code", "energy_above_hull_meV_per_atom": 3, "magnetic_order": "none"}, "notes_on_the_results": {"notes": ["The highest energy at which Cs 5p holds most of the states is −7.07 eV, and the next band begins 2.65 eV above that.", "The rest of the states lies in shells that aren't named, such as most elements' outer s, or in no orbital, as between the atoms. At the conduction-band bottom it is so large that the named shells are a poor description. Most metals' empty p shells aren't projected on, so their neighbours' counts and shares take in part of that weight."]}, "run_times": {"this_property": ["Our DFT code, r²SCAN single point with density of states (18 atoms, 6×6×6 k-mesh, 12×12×12 k-mesh for the density of states): 88 s on 16 vCPUs (Intel Xeon)."]}}